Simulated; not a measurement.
{"series": "Selective deposition: AlEt₃ [triethylaluminium] on a layer of each inhibitor on bare Mo(110)", "what_changes": "the inhibitor", "about": "These values are gathered from the members' own records, and the series may have further members that aren't given here. A pair of members is compared in the methods that have both. The methods disagree on it if two put it in opposite orders, each by more than any stated margin, and it's otherwise too close to tell if one is within that margin. Signs are counted likewise. A percentage is null where the mean size is within the margin. Agreement between methods doesn't show that they're right.", "quantities": [{"quantity": "the whole precursor's adsorption energy on the full layer, in eV", "methods_and_checks": ["Plane-wave PAW DFT on slabs in the DFT code. Learned potentials proposed the structures, r²SCAN+rVV10 converged them, and any other method is a single point on those. Energies have no zero-point terms. Each member has the fastest of its searched reactions, by transition-state theory at 250 °C and 10 Pa, so the sort can change along the series. A product can fall back until its by-product leaves, or until a further step uses it up, which is assumed to take a second. An H atom that splits off an arriving molecule on a metal is assumed not to return. The layer is one packing in a small periodic cell, on an ideal slab, and a missing molecule repeats in every cell. A real layer has a range of gaps, and boundaries and dirt, and can spread aside to make room. A co-reactant can also change it, as by hydrolysing a silane's remaining ligands. So these numbers don't say whether a real film grows. No barrier in a layer has been checked against a measurement. Forty cases on layers were searched again, from another seed and with twice the effort. In r²SCAN+rVV10, 76 bound states moved by 0.06 eV on average (5% of the binding), and three were lower by 0.2 to 0.9 eV. 126 reactions' tops moved by 0.15 eV (13% of their mean distance from the gas's level): 12 were lower by 0.2 to 1.3 eV, and 14 higher by 0.2 to 1.0. So the fastest rate at 250 °C moved over a hundredfold on 17 of 75 faces. Both searches share their potentials and their rules for sites, and can miss the same path. These are calculated steps on ideal slabs, and no forecast of whether or where a film grows, even where the methods agree. A rule that we built on such steps called 22 of 50 published cases of selective deposition rightly (44%), where always saying “no selectivity” gets 25."], "members": [{"member": "BuSH [butanethiol]", "r²SCAN+rVV10": -0.56, "rev-vdW-DF2": -0.49, "optB88-vdW": -0.72}, {"member": "aniline", "r²SCAN+rVV10": -1.13, "rev-vdW-DF2": -0.9, "optB88-vdW": -1.14}], "agreement": {"margin": 0.1, "all methods": {"on_each_member's_sign": {"agree": 2, "disagree": 0}, "on_each_pair's_order": {"agree": 1, "disagree": 0}}, "rev-vdW-DF2 against r²SCAN+rVV10": {"on_each_member's_sign": {"agree": 2, "disagree": 0}, "on_each_pair's_order": {"agree": 1, "disagree": 0}, "mean_difference": 0.15, "mean_absolute_difference_as_percent_of_the_mean_size": 17.8, "mean_absolute_difference_in_changes_between_members_as_percent_of_their_mean_size": 28.1}, "optB88-vdW against r²SCAN+rVV10": {"on_each_member's_sign": {"agree": 2, "disagree": 0}, "on_each_pair's_order": {"agree": 1, "disagree": 0}, "mean_difference": -0.085, "mean_absolute_difference_as_percent_of_the_mean_size": 10.1, "mean_absolute_difference_in_changes_between_members_as_percent_of_their_mean_size": 26.3}}}, {"quantity": "the energy of the fastest reaction's top on the full layer, from the reactants, in eV", "methods_and_checks": ["Plane-wave PAW DFT on slabs in the DFT code. Learned potentials proposed the structures, r²SCAN+rVV10 converged them, and any other method is a single point on those. Energies have no zero-point terms. Each member has the fastest of its searched reactions, by transition-state theory at 250 °C and 10 Pa, so the sort can change along the series. A product can fall back until its by-product leaves, or until a further step uses it up, which is assumed to take a second. An H atom that splits off an arriving molecule on a metal is assumed not to return. The layer is one packing in a small periodic cell, on an ideal slab, and a missing molecule repeats in every cell. A real layer has a range of gaps, and boundaries and dirt, and can spread aside to make room. A co-reactant can also change it, as by hydrolysing a silane's remaining ligands. So these numbers don't say whether a real film grows. No barrier in a layer has been checked against a measurement. Forty cases on layers were searched again, from another seed and with twice the effort. In r²SCAN+rVV10, 76 bound states moved by 0.06 eV on average (5% of the binding), and three were lower by 0.2 to 0.9 eV. 126 reactions' tops moved by 0.15 eV (13% of their mean distance from the gas's level): 12 were lower by 0.2 to 1.3 eV, and 14 higher by 0.2 to 1.0. So the fastest rate at 250 °C moved over a hundredfold on 17 of 75 faces. Both searches share their potentials and their rules for sites, and can miss the same path. These are calculated steps on ideal slabs, and no forecast of whether or where a film grows, even where the methods agree. A rule that we built on such steps called 22 of 50 published cases of selective deposition rightly (44%), where always saying “no selectivity” gets 25."], "members": [{"member": "BuSH [butanethiol]", "note": "AlEt₃ → C₆H₁₄Al* + H*, by C–H scission. Its top is a constrained structure, and no saddle. Somewhere on its path inhibitors have moved across the face, with no barrier calculated for that.", "r²SCAN+rVV10": 2.54, "rev-vdW-DF2": 2.76, "optB88-vdW": 2.65}, {"member": "aniline", "note": "[C₆H₅N]H* + AlEt₃ → [C₆H₅N]AlEt₂* + C₂H₆, where the inhibitor's group is in square brackets.", "r²SCAN+rVV10": 0.03, "rev-vdW-DF2": 0.21, "optB88-vdW": 0.05}], "agreement": {"margin": 0.1, "all methods": {"on_each_member's_sign": {"agree": 1, "disagree": 0, "too_close_to_tell": 1}, "on_each_pair's_order": {"agree": 1, "disagree": 0}}, "rev-vdW-DF2 against r²SCAN+rVV10": {"on_each_member's_sign": {"agree": 1, "disagree": 0, "too_close_to_tell": 1}, "on_each_pair's_order": {"agree": 1, "disagree": 0}, "mean_difference": 0.2, "mean_absolute_difference_as_percent_of_the_mean_size": 15.6, "mean_absolute_difference_in_changes_between_members_as_percent_of_their_mean_size": 1.6}, "optB88-vdW against r²SCAN+rVV10": {"on_each_member's_sign": {"agree": 1, "disagree": 0, "too_close_to_tell": 1}, "on_each_pair's_order": {"agree": 1, "disagree": 0}, "mean_difference": 0.065, "mean_absolute_difference_as_percent_of_the_mean_size": 5.1, "mean_absolute_difference_in_changes_between_members_as_percent_of_their_mean_size": 3.6}}}, {"quantity": "the whole precursor's adsorption energy on the layer with one molecule missing, in eV", "methods_and_checks": ["Plane-wave PAW DFT on slabs in the DFT code. Learned potentials proposed the structures, r²SCAN+rVV10 converged them, and any other method is a single point on those. Energies have no zero-point terms. Each member has the fastest of its searched reactions, by transition-state theory at 250 °C and 10 Pa, so the sort can change along the series. A product can fall back until its by-product leaves, or until a further step uses it up, which is assumed to take a second. An H atom that splits off an arriving molecule on a metal is assumed not to return. The layer is one packing in a small periodic cell, on an ideal slab, and a missing molecule repeats in every cell. A real layer has a range of gaps, and boundaries and dirt, and can spread aside to make room. A co-reactant can also change it, as by hydrolysing a silane's remaining ligands. So these numbers don't say whether a real film grows. No barrier in a layer has been checked against a measurement. Forty cases on layers were searched again, from another seed and with twice the effort. In r²SCAN+rVV10, 76 bound states moved by 0.06 eV on average (5% of the binding), and three were lower by 0.2 to 0.9 eV. 126 reactions' tops moved by 0.15 eV (13% of their mean distance from the gas's level): 12 were lower by 0.2 to 1.3 eV, and 14 higher by 0.2 to 1.0. So the fastest rate at 250 °C moved over a hundredfold on 17 of 75 faces. Both searches share their potentials and their rules for sites, and can miss the same path. These are calculated steps on ideal slabs, and no forecast of whether or where a film grows, even where the methods agree. A rule that we built on such steps called 22 of 50 published cases of selective deposition rightly (44%), where always saying “no selectivity” gets 25."], "members": [{"member": "BuSH [butanethiol]", "r²SCAN+rVV10": -0.53, "rev-vdW-DF2": -0.53, "optB88-vdW": -0.79}, {"member": "SiMe₃(NMe₂) [(dimethylamino)trimethylsilane]", "r²SCAN+rVV10": -2.55, "rev-vdW-DF2": -2.25, "optB88-vdW": -2.31}, {"member": "aniline", "r²SCAN+rVV10": -2.23, "rev-vdW-DF2": -1.86, "optB88-vdW": -1.88}], "agreement": {"margin": 0.1, "all methods": {"on_each_member's_sign": {"agree": 3, "disagree": 0}, "on_each_pair's_order": {"agree": 3, "disagree": 0}}, "rev-vdW-DF2 against r²SCAN+rVV10": {"on_each_member's_sign": {"agree": 3, "disagree": 0}, "on_each_pair's_order": {"agree": 3, "disagree": 0}, "mean_difference": 0.223, "mean_absolute_difference_as_percent_of_the_mean_size": 12.6, "mean_absolute_difference_in_changes_between_members_as_percent_of_their_mean_size": 18.3}, "optB88-vdW against r²SCAN+rVV10": {"on_each_member's_sign": {"agree": 3, "disagree": 0}, "on_each_pair's_order": {"agree": 3, "disagree": 0}, "mean_difference": 0.11, "mean_absolute_difference_as_percent_of_the_mean_size": 16.0, "mean_absolute_difference_in_changes_between_members_as_percent_of_their_mean_size": 30.2}}}, {"quantity": "the energy of the fastest reaction's top on the layer with one molecule missing, from the reactants, in eV", "methods_and_checks": ["Plane-wave PAW DFT on slabs in the DFT code. Learned potentials proposed the structures, r²SCAN+rVV10 converged them, and any other method is a single point on those. Energies have no zero-point terms. Each member has the fastest of its searched reactions, by transition-state theory at 250 °C and 10 Pa, so the sort can change along the series. A product can fall back until its by-product leaves, or until a further step uses it up, which is assumed to take a second. An H atom that splits off an arriving molecule on a metal is assumed not to return. The layer is one packing in a small periodic cell, on an ideal slab, and a missing molecule repeats in every cell. A real layer has a range of gaps, and boundaries and dirt, and can spread aside to make room. A co-reactant can also change it, as by hydrolysing a silane's remaining ligands. So these numbers don't say whether a real film grows. No barrier in a layer has been checked against a measurement. Forty cases on layers were searched again, from another seed and with twice the effort. In r²SCAN+rVV10, 76 bound states moved by 0.06 eV on average (5% of the binding), and three were lower by 0.2 to 0.9 eV. 126 reactions' tops moved by 0.15 eV (13% of their mean distance from the gas's level): 12 were lower by 0.2 to 1.3 eV, and 14 higher by 0.2 to 1.0. So the fastest rate at 250 °C moved over a hundredfold on 17 of 75 faces. Both searches share their potentials and their rules for sites, and can miss the same path. These are calculated steps on ideal slabs, and no forecast of whether or where a film grows, even where the methods agree. A rule that we built on such steps called 22 of 50 published cases of selective deposition rightly (44%), where always saying “no selectivity” gets 25."], "members": [{"member": "BuSH [butanethiol]", "note": "AlEt₃ → C₆H₁₄Al* + H*, by C–H scission. Somewhere on its path inhibitors have moved across the face, with no barrier calculated for that.", "r²SCAN+rVV10": 1.12, "rev-vdW-DF2": 1.33, "optB88-vdW": 1.41}, {"member": "SiMe₃(NMe₂) [(dimethylamino)trimethylsilane]", "note": "AlEt₃ → its products* (Al–C parted). It's taken to have no barrier, which DFT didn't test."}, {"member": "aniline", "note": "AlEt₃ → AlEt₂* + Et*.", "r²SCAN+rVV10": -1.78, "rev-vdW-DF2": -1.46, "optB88-vdW": -1.48}], "agreement": {"margin": 0.1, "all methods": {"on_each_member's_sign": {"agree": 2, "disagree": 0}, "on_each_pair's_order": {"agree": 1, "disagree": 0}}, "rev-vdW-DF2 against r²SCAN+rVV10": {"on_each_member's_sign": {"agree": 2, "disagree": 0}, "on_each_pair's_order": {"agree": 1, "disagree": 0}, "mean_difference": 0.265, "mean_absolute_difference_as_percent_of_the_mean_size": 18.3, "mean_absolute_difference_in_changes_between_members_as_percent_of_their_mean_size": 3.8}, "optB88-vdW against r²SCAN+rVV10": {"on_each_member's_sign": {"agree": 2, "disagree": 0}, "on_each_pair's_order": {"agree": 1, "disagree": 0}, "mean_difference": 0.295, "mean_absolute_difference_as_percent_of_the_mean_size": 20.3, "mean_absolute_difference_in_changes_between_members_as_percent_of_their_mean_size": 0.3}}}]}